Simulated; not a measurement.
{"formula": "Y5Al2Ge", "space_group": "I4/mcm", "property": "orbital make-up of the electronic states", "method": {"name": "r²SCAN, with Löwdin's projections of the states", "program": "our DFT code", "known_error": "In our tests on 61 crystals, our DFT code and VASP agreed within 0.05 eV on a centre and 1 point on a share nine times in ten, but another choice of orbitals often changes a share by 10 to 60% of itself, and typically moves a centre by 0.1 eV, or by 0.3 for an early metal's d and 0.7 for a metal's p."}, "notes": ["Our DFT code projects the states on free atoms' orbitals, made orthogonal by Löwdin's method, and our own script averages over energy, so counts and shares are approximate.", "A shell's centre is the mean energy of the middle 80% of its filled states, over all its element's atoms, and its marks are the means around their 10% and 90% points. Its count includes its share of the bonds, so a formally empty shell has one too.", "Energies are from the Fermi level, and states are counted down to −17 eV. A shell may have gaps between its marks, so its centre is a mean and needn't be a level. Weight in a distant band can pull a mark far out, and the centre too.", "Densities of states are of both spins, and are converged to about 5%, except beside narrow peaks and in dips. Those at the Fermi level are averaged over about 0.1 eV, so beside a steep edge they take in its tail.", "The rest of the states lies in shells that aren't named, such as most elements' outer s, or in no orbital, as between the atoms. Most metals' empty p shells aren't projected on, so their neighbours' counts and shares take in part of that weight.", "The d shell of Y is wide enough to take in part of the neighbours' states, so its weight in the filled states and at the Fermi level can be too high."], "caution": "The crystal's structure or ground state is in some doubt; see the notes after the results.", "structure": {"cell": {"a": 7.855, "c": 13.543}, "sites": [["Y", "4c", 0, 0, 0], ["Y", "16l", 0.1678, 0.6678, 0.1494], ["Al", "8h", 0.3773, 0.8773, 0], ["Ge", "4a", 0, 0, 0.25]], "relaxed_in": "r²SCAN", "starting_structure": "a guess, made by putting other elements into a known structure and scaling its cell"}, "values": {"filled_shells": {"Y 4d": {"electrons_per_atom": 2.0, "centre_eV": -1.51, "lower_mark_eV": -4.5, "upper_mark_eV": -0.2}, "Al 3p": {"electrons_per_atom": 2.5, "centre_eV": -1.68, "lower_mark_eV": -4.1, "upper_mark_eV": -0.6}, "Ge 4s": {"electrons_per_atom": 1.4, "centre_eV": -8.33, "lower_mark_eV": -8.5, "upper_mark_eV": -7.1}, "Ge 4p": {"electrons_per_atom": 3.3, "centre_eV": -2.13, "lower_mark_eV": -3.3, "upper_mark_eV": -0.9}}, "states_at_the_fermi_level_per_eV_per_atom": 0.67, "mean_states_per_eV_per_atom_in_ranges_from_the_fermi_level": {"−1.5 to 0 eV": 0.85, "−0.3 to 0 eV": 0.68, "0 to 0.3 eV": 0.91, "0 to 1.5 eV": 0.9}, "shares_at_the_fermi_level_percent": {"Y 4d": 79, "Al 3p": 11, "Ge 4p": 2, "the rest": 8}, "states_at_the_fermi_level_per_eV_per_atom_of_its_element": {"Y 4d": 0.85, "Al 3p": 0.31, "Ge 4s": 0.005, "Ge 4p": 0.085}}, "ground_state": {"method": "r²SCAN", "program": "our DFT code", "energy_above_hull_meV_per_atom": 48, "magnetic_order": "ferromagnetic", "kind_of_order_is_decided_in_this_method": false}, "notes_on_the_results": {"notes": ["Within 1.5 eV of the Fermi level the density of states, per eV and atom and averaged over about 0.1 eV, is highest (1.53) at +0.40 eV. It stays above half of that from +0.12 to +1.08 eV. Within 1.5 eV of the Fermi level it is lowest (0.25) at the upper end of that range.", "The remaining notes are on the crystal's structure and ground state.", "The magnetic order is undecided, since a rougher run with opposed spins, which are slight within the atomic spheres, ended near or below parallel spins and wasn't followed up. DFT often gives a metal weak moments that the real one lacks, so this one's may not be real."]}, "run_times": {"this_property": ["Our DFT code, r²SCAN single point with density of states (16 atoms, 6×6×6 k-mesh, 10×10×10 k-mesh for the density of states, spin-polarised): 2.2 min on 16 vCPUs (Intel Xeon)."]}}